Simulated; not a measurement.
{"formula": "HfP2Se6", "space_group": "Fdd2", "property": "Bader charges", "method": {"name": "r²SCAN+rVV10, with Bader's analysis of the density", "program": "our DFT code", "known_error": "In our tests on over 100 crystals, our DFT code's and VASP's mean charges of an element differed by 0.01 e in the median, and by about 0.3 e at most, in perchlorates, where our DFT code's match a calculation with all the electrons."}, "notes": ["A Bader charge is not an oxidation state: in a salt it's usually smaller, and in an alloy it also counts how the atoms share the space.", "Our own script averages the atoms' charges, and gives any maximum of the density on a bond between two like atoms of a non-metal or metalloid to those atoms.", "The values leave out spin–orbit coupling.", "The remaining notes are on the crystal's structure and ground state.", "The gap in r²SCAN+rVV10 is typically 20 to 30% too narrow, by our tests."], "values": {"mean_charges_e": {"Hf": 2.08, "P": 0.42, "Se": -0.49}, "mean_basin_volumes_Å3": {"Hf": 13.3, "P": 14.5, "Se": 36.2}}, "structure": {"cell": {"a": 7.989, "b": 11.564, "c": 22.62}, "sites": [["Hf", "8a", 0, 0, 0], ["P", "16b", 0.1089, 0.0601, 0.1619], ["Se", "16b", 0.0023, 0.2337, 0.1708], ["Se", "16b", 0.0117, 0.23, 0.989], ["Se", "16b", 0.0061, 0.2707, 0.3298]], "relaxed_in": "r²SCAN+rVV10", "starting_structure": "a guess, made by putting other elements into another crystal's structure, and relaxing or resizing it with learned potentials"}, "ground_state": {"method": "r²SCAN+rVV10", "program": "our DFT code", "energy_above_hull_meV_per_atom": 0, "magnetic_order": "none"}, "run_times": {"this_property": ["Our DFT code, r²SCAN+rVV10 single point with Bader charges (18 atoms, 96 k-points): 34 s on 16 vCPUs (AMD EPYC)."]}}